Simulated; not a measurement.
{"formula": "K2MgSn2S6", "space_group": "C2/m", "property": "band gap", "method": {"name": "HSE06, without phonons or spin–orbit coupling, but for the values that name the coupling", "program": "dft", "known_error": "In our tests on 150 semiconductors to which it gave 1 to 4 eV, HSE06 missed the measured gap by 0.3 eV on average, and was up to about 1 eV too narrow in ionic ones."}, "notes": ["HSE06's band edges were sought on its k-mesh, at points where the ground state's bands lie at or near their edges, and where its own levels pointed to a narrower gap. So a place that symmetry doesn't fix is usually taken from those bands, and is only rough.", "The change that spin–orbit coupling makes to the gap is from HSE06 made self-consistent with it.", "Coordinates of k are in the reciprocal axes of the conventional cell."], "structure": {"cell": {"a": 6.476, "b": 11.207, "c": 7.758, "beta": 105.77}, "sites": [["K", "4g", 0, 0.163, 0], ["Mg", "2c", 0, 0, 0.5], ["Sn", "4h", 0, 0.3325, 0.5], ["S", "4i", 0.2797, 0, 0.3099], ["S", "8j", 0.2316, 0.1699, 0.6915]], "relaxed_in": "r²SCAN+rVV10", "starting_structure": "a guess, made by putting other elements into another crystal's structure, and relaxing or resizing it with learned potentials"}, "values": {"band_gap_eV": 2.72, "gap_type": "indirect", "valence_top_at": "near k = (0.13, 0.42, −0.26)", "conduction_bottom_at": "zone-boundary point k = (0.5, 0.5, −0.5)", "least_direct_gap_eV": 3.01, "least_direct_gap_at": "zone-boundary point k = (0.5, 0.5, −0.5)", "band_gap_with_spin_orbit_eV": 2.72, "least_direct_gap_with_spin_orbit_eV": 3.01}, "ground_state": {"method": "r²SCAN+rVV10", "program": "dft", "energy_above_hull_meV_per_atom": 0, "band_gap_eV": 2.16, "band_gap_with_spin_orbit_eV": 2.16, "magnetic_order": "none"}, "run_times": {"this_property": ["HSE06 single point with band energies, 2 runs (11 atoms): 12 s (18 k-points, bands at 2 k-points) and 22 s (36 k-points, bands at 6 k-points) on 16 vCPUs (AMD EPYC).", "HSE06+SOC single point with band energies (11 atoms, 18 k-points, bands at 2 k-points): 60 s on 16 vCPUs (AMD EPYC).", "Together these used 25 vCPU-minutes."]}}